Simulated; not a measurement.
{"formula": "AuCrS4", "space_group": "P2/m", "property": "magnetic ground state among collinear orders", "method": {"name": "r²SCAN", "program": "our DFT code", "known_error": "On insulators without a U in our tests, it told rightly whether a magnet has a net moment or is an antiferromagnet in 124 of 135, missed measured ordered moments by 0.4 μB on average, and gave an order to 9 of 22 that really have none. Its competing phases and elements may have used one too. Put on one zero, their energies agreed within 0.13 meV per atom in nine of ten, but about one magnetic run in fifty ended in another state."}, "notes": ["The moments are spins alone, and a site's is that within a sphere whose radius is about 0.4 of its atom's shortest bond.", "A label such as S1 counts that element's sites, in the structure's order.", "The values with spin–orbit coupling rest on a further run, with no atom moved and the spins started along c. All the others leave it out."], "caution": "Some of these results are doubtful; see the notes after them.", "values": {"magnetic_order": "antiferromagnetic", "kind_of_order_is_decided_in_this_method": true, "net_moment_μB_per_formula_unit": 0.0, "site_moments_μB": {"Cr": [2.73, -2.73], "S1": [0.05, -0.05], "S2": [0.07, -0.07]}, "with_spin_orbit": {"sizes_of_spin_moments_μB": {"Cr": 2.73}}, "without_it_on_the_same_k_points": {"sizes_of_spin_moments_μB": {"Cr": 2.73}}, "list_of_orders": [{"order": "the ground state's order (spins opposed in none of the Cr–Cr pairs at 3.53 Å, all at 4.74 Å and all at 7.00 Å)", "energy_meV_per_magnetic_atom": -38}, {"order": "spins opposed in none of the Cr–Cr pairs at 3.53 Å, all at 4.74 Å and none at 7.00 Å", "energy_meV_per_magnetic_atom": -21}, {"order": "spins opposed in all of the Cr–Cr pairs at 3.53 Å, none at 4.74 Å and none at 7.00 Å", "energy_meV_per_magnetic_atom": -20}, {"order": "spins opposed in none of the Cr–Cr pairs at 3.53 Å, none at 4.74 Å and all at 7.00 Å", "energy_meV_per_magnetic_atom": -18.9}, {"order": "parallel spins", "energy_meV_per_magnetic_atom": 0}]}, "structure": {"cell": {"a": 4.74, "b": 3.534, "c": 6.994, "beta": 91.5}, "sites": [["Au", "1a", 0, 0, 0], ["Cr", "1f", 0, 0.5, 0.5], ["S", "2m", 0.3203, 0, 0.4095], ["S", "2n", 0.1964, 0.5, 0.8207]], "relaxed_in": "r²SCAN", "starting_structure": "a guess, made by putting other elements into another crystal's structure, and relaxing or resizing it with learned potentials"}, "ground_state": {"method": "r²SCAN", "program": "our DFT code", "energy_above_hull_meV_per_atom": 53}, "repeats": [{"of": "relaxation and ground state", "report": ["VASP relaxed AuCrS₄ again in r²SCAN, from our DFT code's structure but with its own starting spins, with VASP's own PAW files and energies of the elements. Our DFT code's values are in brackets.", "It has space group P2/m, with a = 4.740 Å (4.740 Å), b = 3.535 Å (3.534 Å), c = 6.989 Å (6.994 Å), β = 91.49° (91.50°), and no atom shifted by more than 0.002 Å within the cell.", "Formation energy: −0.455 eV per atom (−0.451).", "Volume: 19.51 Å³ per atom (19.52).", "Gap: 0.23 eV (0.23).", "Net moment: 0.00 μB per formula unit (0.00).", "Largest site moment: 2.72 μB (2.73).", "Magnetism: antiferromagnetic, with no net moment. Spins are parallel out to 3.54 Å, and opposed in all of the Cr–Cr pairs at 4.74 Å and in all at 5.91 Å. The spins form alternating (1 0 −1) layers, 4.0 Å apart. The moments within atomic spheres, whose radii are about 0.4 of each atom's shortest bond and so grow with it, are Cr ±2.72, S1 ±0.05, S2 ±0.07 μB.", "This is the lowest state found from ten collinear starts. On the structure relaxed from parallel spins, rougher runs with fewer k-points give the states these energies in meV per Cr, by the share of Cr–Cr pairs that are opposed: this order (none at 3.53 Å, all at 4.74 Å and all at 7.00 Å), −38; all at 3.53 Å, none at 4.74 Å and none at 7.00 Å, −21; none at 3.53 Å, all at 4.74 Å and none at 7.00 Å, −21; none at 3.53 Å, none at 4.74 Å and all at 7.00 Å, −18.7; parallel, 0. With each relaxed and with the full k-points, this state lies 37 meV per Cr below parallel spins. The list leaves out further states, from −13.7 up."], "run_times": {"this_calculation": ["VASP, r²SCAN single point, 14 runs (light settings): from 50 s (6 atoms, 120 k-points) to 8.9 min (12 atoms, 60 k-points, spin-polarised) on 4 vCPUs, summing to 53 min.", "VASP, r²SCAN single point, 4 runs (spin-polarised): from 84 s (6 atoms, 180 k-points) to 14 min (24 atoms, 32 k-points, light settings) on 16 vCPUs, summing to 26 min.", "The learned potential PET-OMat, finite-difference Hessian to precondition DFT's relaxation, 2 runs: 8 s (12 atoms) and 11 s (6 atoms) on 4 vCPUs (AMD EPYC).", "VASP, r²SCAN relaxation, 2 runs (spin-polarised, 3 steps): 2.8 min (6 atoms, 80 k-points) and 9.7 min (12 atoms, 40 k-points) on 16 vCPUs (AMD EPYC).", "VASP, r²SCAN single point with band energies (12 atoms, 100 k-points, bands at 214 k-points, spin-polarised): 35 min on 16 vCPUs (AMD EPYC).", "Together these used 23 vCPU-hours."]}}], "notes_on_the_results": {"notes": ["By their coarse meshes of k-points, the list's energies can be several meV off.", "Spins are parallel out to 3.53 Å, and opposed in all of the Cr–Cr pairs at 4.74 Å and in all at 5.91 Å. The spins form alternating (1 0 −1) layers, 4.0 Å apart.", "This is the lowest state found from ten collinear starts. The list's distances and energies, per Cr, are from rougher runs with fewer k-points, on the structure relaxed from parallel spins. With the two compared states relaxed and with the full k-points, this state lies 38 meV per Cr below parallel spins. The list leaves out further states, from −13.5 up.", "Calculated moments can open a gap as narrow as this crystal's in one that is really a metal, as r²SCAN's do in TaSe₂, though a real gap may also be wider."]}}